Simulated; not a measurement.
{"material": "Fm-3m ZrN(100) on F-43m BeSe(100)", "family": "metals on semiconductors and insulators", "design": {"substrate": "BeSe", "film": "ZrN", "fit": 1}, "method": "One abrupt interface between two stoichiometric slabs in vacuum, at 0 K, with the film strained to the substrate. Indices are on the axes of each space group's standard setting. Each crystal was relaxed beforehand in r²SCAN+rVV10 in VASP. The learned potential PET-MAD ranked its faces and endings, and with D3 chose the arrangement, and but for magnetic metals and some other magnets set the film's thinning and inner displacements and each slab's far face, which DFT holds as they are. r²SCAN+rVV10 in our DFT code (PAW, 480 eV, dipole correction) relaxed up to 6 Å on each side of the interface, and the same atoms of each slab alone, for up to three pairs of endings. The values are those of the pair with the highest work of separation less the cost of its two cuts, which is the potential's less what the bare slabs gain in DFT. Band edges are those of the unstrained bulk crystals in HSE06, plus any spin–orbit shift from r²SCAN in VASP, lined up by the atoms' potentials in each slab's middle, and followed to the interface along any field there.", "check_against_measurements": {"summary": "The barriers were compared with published measurements on 249 pairs, whatever face was measured and with a pair's two barriers related by its measured gap, and were 0.45 eV off for electrons and 0.53 for holes (root mean square), with the largest misses on wide gaps. Their differences between two substrates under one metal beat predicting none, though for electrons only narrowly without the gaps of over 5 eV, but those between two metals on one substrate didn't: they were 0.44 eV off against 0.38, though 70% of those measured at 0.2 eV or more had the right sign. The works were compared with those of 62 pairs, mostly from liquid drops on ceramics or glass and then raised by 28% (the median by which the solid metals' calculated surface energies exceed their liquids' measured surface tensions), and were 0.76 J/m² too high on average, most of all on nitrides, SiC and diamond, and their differences were worse than predicting none (1.04 against 0.54 J/m²). The dipole is unchecked. Where two metals' barriers were calculated to differ by 0.65 eV or more, the measured difference was typically a third of that, so a ranking of metals is the calculation's, and may not hold in real contacts. The 25 electron barriers that were calculated at 0.6 eV or less, with 1.5 eV or more for holes, were 0.5 eV too low on average. About a fifth of the library was added after this comparison: most of its magnets, ordered alloys and semimetals, every crystal of over 24 atoms, and those with Pr, Nd or a noble gas. Eleven electron barriers with those metals, seven of them Cr's, were then 0.77 eV off, or 0.43 without Cr on BN, which was 2.2 eV too low. Three more were stopped unfinished.", "properties": {"electron barrier": {"bar": "missed, with an error in a change of substrate of 0.63 eV, against a bar of 0.40 and 1.31 for predicting no change", "least_change_taken_as_resolved": "0.65 eV"}, "hole barrier": {"bar": "missed, with an error in a change of substrate of 0.80 eV, against a bar of 0.40 and 1.71 for predicting no change", "least_change_taken_as_resolved": "0.8 eV"}}, "failed": {"a barrier's change between two metals on one substrate": "an error of 0.44 eV, against a bar of 0.40 and 0.38 for predicting no change", "work of separation": "an error in a change of 1.04 J/m², against a bar of 0.45 and 0.54 for predicting no change"}}, "known_limit": "Against measurements of liquid metals on crystals with a gap, this method's works of separation did worse than predicting no change. They are those of ideal, clean faces, and can be many times the measured ones, above all on diamond, SiC and nitrides. Our DFT code often warns that a k-mesh, which is shifted off Γ, lacks the crystal's symmetry. For 107 bulk crystals with that warning, the HSE06 gaps were within 0.1 eV of VASP's. Its effect on the slabs is untested.", "warnings": ["BeSe's bare levels, and so the dipole, are those of its partly filled plane, and may be far from a real surface's.", "Nothing tests whether the two crystals would react, or whether this interface could be grown. Other faces, endings or oxygen contents can give very different values."], "substrate": {"formula": "BeSe", "space_group": "F-43m", "lattice_lengths_A": [5.156, 5.156, 5.156], "face": "(100)", "cells_in_the_ending": 2, "outer_planes_before_relaxing": "Be, Se₂ at 1.3 Å, Be₂ at 2.6 Å", "hse06_gap_eV": 3.34, "r2scan_rvv10_gap_without_spin_orbit_coupling_eV": 3.06, "spin_orbit_coupling_included": true, "bare_ionisation_energy_eV": 6.08, "bare_electron_affinity_eV": 2.74}, "film": {"formula": "ZrN", "space_group": "Fm-3m", "lattice_lengths_A": [4.58, 4.58, 4.58], "face": "(100)", "cells_in_the_ending": 1, "outer_planes_before_relaxing": "ZrN, ZrN at 2.3 Å", "note": "The lattice lengths are the unstrained crystal's, and the bare levels the strained film's.", "bare_work_function_eV": 2.14}, "fit": "5 cells of ZrN(100) on 4 of BeSe(100), with [031] along [01-1], in 53.2 Å² and 116 atoms; the film is strained by +0.7% and +0.7% in the plane and +0.0% along its normal", "values": {"electron_barrier_eV": 1.29, "hole_barrier_eV": 2.04, "work_of_separation_J_per_m2": 1.46, "shortest_distance_across_A": 1.64, "interface_dipole_eV": -1.89}, "standard_errors": {}, "definitions": {"electron_barrier_eV": "The substrate's conduction edge less the Fermi level.", "hole_barrier_eV": "The Fermi level less the substrate's valence edge.", "work_of_separation_J_per_m2": "The energy to part the interface into two relaxed slabs, with the film still strained.", "shortest_distance_across_A": "The shortest distance between an atom of the substrate and one of the film.", "interface_dipole_eV": "How far joining raises the film's levels against the substrate's, from where a common vacuum level puts them."}, "search": ["the learned potential PET-MAD, with D3's dispersion, relaxed 32 placings of 2 pairs of endings, and has a work of separation of 1.51 J/m² for this one", "BeSe(100) is made neutral by a partly filled outer plane, and ends, before relaxing and in 2 cells of its face, in Be, Se₂ at 1.3 Å, Be₂ at 2.6 Å", "ZrN ends, before relaxing and in one cell of its face, in ZrN, ZrN at 2.3 Å"], "other_endings": ["in the same DFT with BeSe ending in Se, Be₂ at 1.3 Å, Se₂ at 2.6 Å, which ranks 0.86 J/m² behind: electron barrier 0.52 eV, hole barrier 2.82 eV, dipole −2.67 eV and work of separation 0.70 J/m² (its joined cell's furthest atom, of Be, moved 0.58 Å)"], "bonding": "shortest distance across 1.64 Å (N–Be, the film's atom first); contacts within 1.17 times their covalent radii and 0.7 Å of both atoms' shortest: N–Be 3.8 per nm² at 1.64–1.66 Å, Zr–Se 7.5 per nm² at 2.84–3.09 Å", "structure": {"cell_A": [[0.0, 7.291, 0.0], [-7.291, 0.0, 0.0], [0.0, 0.0, 43.2]], "symbols": "Be Se Se Be Be Se Se Be Be Se Se Be Be Se Se Be Be Se Se Be Be Se Se Be Be Se Se Be Be Se Se Be Be Se Se Be Be Se Se Be Be Se Se Be Be Se Se Be Be Se Se Be Be Se Se Be Zr N Zr N Zr N Zr N Zr N Zr N Zr N Zr N Zr N Zr N Zr N Zr N Zr N Zr N Zr N Zr N Zr N Zr N Zr N Zr N Zr N Zr N Zr N Zr N Zr N Zr N Zr N Zr N Zr N Zr N", "substrate_atoms": 56, "positions_from_the_learned_potential_A": [[-1.81, 5.47, 6.68], [-1.82, 3.48, 6.75], [-5.47, 3.81, 6.75], [-3.64, 3.65, 8.09], [-7.29, 3.64, 8.09], [-0.01, 5.47, 9.39], [-7.28, 1.82, 9.4], [-1.82, 5.47, 10.68], [-1.82, 1.82, 10.67], [-1.82, 3.65, 11.96], [-5.47, 3.65, 11.96], [-3.65, 3.65, 13.25], [-7.29, 3.65, 13.25], [-7.29, 5.47, 14.54], [-7.29, 1.82, 14.54], [-1.82, 5.47, 15.82], [-1.82, 1.82, 15.82], [-1.82, 3.65, 17.11], [-5.47, 3.65, 17.11], [-3.65, 3.64, 18.37], [-0.01, 3.63, 18.39], [-7.28, 5.48, 19.62], [-0.03, 1.81, 19.75], [-1.79, 5.57, 20.91], [-1.88, 1.88, 21.02], [-1.56, 3.88, 22.3], [-5.17, 3.56, 22.21], [-6.9, 4.21, 23.26], [-5.46, 1.82, 6.68], [-5.47, 7.12, 6.75], [-1.82, 0.17, 6.75], [-7.29, 0.0, 8.09], [-3.64, 7.29, 8.09], [-3.65, 1.82, 9.39], [-3.64, 5.47, 9.4], [-5.47, 1.82, 10.68], [-5.47, 5.47, 10.67], [-5.47, 7.29, 11.96], [-1.82, 7.29, 11.96], [-7.29, 7.29, 13.25], [-3.65, 0.0, 13.25], [-3.65, 1.82, 14.54], [-3.65, 5.47, 14.54], [-5.47, 1.82, 15.82], [-5.47, 5.47, 15.82], [-5.47, 7.29, 17.11], [-1.82, 7.29, 17.11], [-7.29, 0.02, 18.38], [-3.64, 0.01, 18.38], [-3.66, 1.83, 19.7], [-3.62, 5.47, 19.64], [-5.48, 1.71, 20.98], [-5.45, 5.38, 20.87], [-5.71, 7.08, 22.25], [-2.08, 0.06, 22.3], [-3.87, 6.39, 23.19], [-5.31, 1.5, 36.33], [-4.58, 3.69, 36.52], [-0.21, 2.23, 34.15], [-5.31, 1.5, 34.18], [-5.31, 1.5, 31.88], [-6.04, 6.6, 31.88], [-0.21, 2.23, 29.59], [-5.31, 1.5, 29.59], [-5.3, 1.5, 27.32], [-0.21, 2.23, 27.3], [-0.25, 2.17, 25.17], [-5.31, 1.52, 25.05], [-2.4, 2.96, 36.33], [-1.67, 5.14, 36.52], [-4.58, 3.68, 34.15], [-2.4, 2.96, 34.18], [-2.4, 2.96, 31.88], [-3.13, 0.77, 31.88], [-4.58, 3.68, 29.59], [-2.4, 2.96, 29.59], [-2.43, 2.97, 27.33], [-4.6, 3.69, 27.26], [-4.58, 3.6, 25.02], [-2.42, 2.92, 25.08], [-3.85, 5.87, 36.33], [-3.12, 0.77, 36.52], [-6.04, 6.6, 34.15], [-3.85, 5.87, 34.18], [-3.85, 5.87, 31.88], [-4.58, 3.68, 31.88], [-6.04, 6.6, 29.59], [-3.85, 5.87, 29.59], [-3.86, 5.86, 27.25], [-6.03, 6.61, 27.27], [-6.07, 6.72, 25.04], [-3.84, 5.91, 24.77], [-0.94, 0.04, 36.33], [-0.21, 2.23, 36.52], [-3.13, 0.77, 34.15], [-0.94, 0.04, 34.18], [-0.94, 0.04, 31.88], [-1.67, 5.14, 31.88], [-3.13, 0.77, 29.59], [-0.94, 0.04, 29.59], [-0.93, 0.01, 27.34], [-3.12, 0.76, 27.3], [-3.04, 0.82, 25.12], [-0.9, 0.04, 25.12], [-6.77, 4.41, 36.33], [-6.04, 6.6, 36.52], [-1.67, 5.14, 34.15], [-6.77, 4.41, 34.18], [-6.77, 4.41, 31.88], [-0.21, 2.23, 31.88], [-1.67, 5.14, 29.59], [-6.77, 4.41, 29.59], [-6.77, 4.44, 27.26], [-1.67, 5.14, 27.24], [-1.7, 5.1, 25.01], [-6.81, 4.42, 24.88]], "relaxed_positions_A": [[-1.81, 5.47, 6.68], [-1.82, 3.48, 6.75], [-5.47, 3.81, 6.75], [-3.64, 3.65, 8.09], [-7.29, 3.64, 8.09], [-0.01, 5.47, 9.39], [-7.28, 1.82, 9.4], [-1.82, 5.47, 10.68], [-1.82, 1.82, 10.67], [-1.82, 3.65, 11.96], [-5.47, 3.65, 11.96], [-3.65, 3.65, 13.25], [-7.29, 3.65, 13.25], [-7.29, 5.47, 14.54], [-7.29, 1.82, 14.54], [-1.82, 5.47, 15.82], [-1.82, 1.82, 15.82], [-1.82, 3.65, 17.11], [-5.47, 3.65, 17.11], [-3.65, 3.64, 18.39], [-0.01, 3.62, 18.41], [-7.28, 5.47, 19.64], [-0.02, 1.81, 19.75], [-1.79, 5.53, 20.94], [-1.87, 1.86, 21.06], [-1.61, 3.83, 22.33], [-5.18, 3.6, 22.22], [-6.93, 4.2, 23.31], [-5.46, 1.82, 6.68], [-5.47, 7.12, 6.75], [-1.82, 0.17, 6.75], [-7.29, 0.0, 8.09], [-3.64, 7.29, 8.09], [-3.65, 1.82, 9.39], [-3.64, 5.47, 9.4], [-5.47, 1.82, 10.68], [-5.47, 5.47, 10.67], [-5.47, 7.29, 11.96], [-1.82, 7.29, 11.96], [-7.29, 7.29, 13.25], [-3.65, 0.0, 13.25], [-3.65, 1.82, 14.54], [-3.65, 5.47, 14.54], [-5.47, 1.82, 15.82], [-5.47, 5.47, 15.82], [-5.47, 7.29, 17.11], [-1.82, 7.29, 17.11], [-7.29, 0.01, 18.4], [-3.63, 0.01, 18.4], [-3.65, 1.83, 19.71], [-3.62, 5.46, 19.65], [-5.46, 1.74, 21.01], [-5.45, 5.4, 20.89], [-5.68, 7.12, 22.27], [-2.03, 0.01, 22.33], [-3.87, 6.37, 23.23], [-5.32, 1.5, 36.35], [-4.59, 3.69, 36.54], [-0.22, 2.23, 34.17], [-5.32, 1.5, 34.2], [-5.32, 1.5, 31.9], [-6.05, 6.61, 31.9], [-0.21, 2.23, 29.61], [-5.32, 1.5, 29.61], [-5.31, 1.5, 27.35], [-0.22, 2.23, 27.31], [-0.26, 2.19, 25.16], [-5.32, 1.52, 25.09], [-2.4, 2.96, 36.35], [-1.67, 5.15, 36.54], [-4.59, 3.69, 34.17], [-2.4, 2.96, 34.2], [-2.4, 2.96, 31.9], [-3.13, 0.77, 31.9], [-4.59, 3.69, 29.61], [-2.4, 2.96, 29.61], [-2.43, 2.98, 27.37], [-4.6, 3.69, 27.27], [-4.58, 3.6, 25.04], [-2.44, 2.94, 25.13], [-3.86, 5.88, 36.35], [-3.13, 0.77, 36.54], [-6.05, 6.6, 34.17], [-3.86, 5.88, 34.2], [-3.86, 5.88, 31.9], [-4.59, 3.69, 31.9], [-6.05, 6.61, 29.61], [-3.86, 5.88, 29.61], [-3.87, 5.87, 27.29], [-6.04, 6.62, 27.29], [-6.09, 6.71, 25.05], [-3.86, 5.9, 24.82], [-0.94, 0.04, 36.35], [-0.21, 2.23, 36.54], [-3.13, 0.77, 34.17], [-0.94, 0.04, 34.2], [-0.94, 0.04, 31.9], [-1.67, 5.15, 31.9], [-3.13, 0.77, 29.61], [-0.94, 0.04, 29.61], [-0.94, 0.02, 27.38], [-3.12, 0.78, 27.3], [-3.06, 0.83, 25.13], [-0.91, 0.04, 25.16], [-6.78, 4.42, 36.35], [-6.05, 6.61, 36.54], [-1.67, 5.15, 34.17], [-6.78, 4.42, 34.2], [-6.78, 4.42, 31.9], [-0.21, 2.23, 31.9], [-1.67, 5.15, 29.61], [-6.78, 4.42, 29.61], [-6.77, 4.44, 27.28], [-1.68, 5.14, 27.26], [-1.71, 5.13, 25.04], [-6.81, 4.42, 24.93]], "largest_force_eV_per_A": 0.068}, "run_times": ["structure search with the learned potential PET-MAD and D3 (116 atoms): 148 s on 16 vCPUs (Intel Xeon).", "r²SCAN+rVV10 potentials and edges of a bulk crystal in our DFT code (2 atoms): 5 s on 16 vCPUs (Intel Xeon).", "HSE06 band edges of a bulk crystal in our DFT code (2 atoms): 9 s on 16 vCPUs (AMD EPYC).", "r²SCAN+rVV10 relaxation of a slab in our DFT code, 5 runs (56 to 116 atoms): 28 to 343 s each on 16 vCPUs (AMD EPYC, Intel Xeon).", "r²SCAN+rVV10 single point of a slab in our DFT code, 5 runs (56 to 116 atoms): 96 to 362 s each on 16 vCPUs (AMD EPYC, Intel Xeon)."]}